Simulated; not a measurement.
{"property": "local vibrational modes of a defect", "host": "monoclinic HfO₂", "formula": "HfO2", "defect": "C on a site of O paired with Mg on a site of Hf", "symbol": "C_O–Mg_Hf", "charge": "+1", "space_group_of_the_host": "P2_1/c", "series": ["Local modes of C on a site of O paired with another defect, in monoclinic HfO₂", "Local modes of C_O–Mg_Hf in monoclinic HfO₂, by charge", "Local modes of C_O–Mg_Hf(+1) across hosts"], "method": "Every value is calculated by DFT, and not measured, in the plane-wave PAW program VASP 6.6.1, and is in the meta-GGA r²SCAN unless it's under another method's name. The cell has 96 sites, on the lattice of r²SCAN in our DFT code, with one mean-value k-point, a cutoff of 500 eV and the PAW files C_GW_new, Hf_sv_GW, Mg and O_GW_new. Its charge has a uniform background, and its forces no correction for that. Each run began with a rough one in PBEsol, from neutral atoms, whose mismatch in charge can set off a BRMIX warning there. The form and spin that it starts from were the lowest at this charge in HSE06, in a search of many sites, shapes and spins in our DFT code, on an earlier build, in which this charge is stable for some Fermi levels. That leaves out states whose carrier spreads into the host's bands. Such a search misses a lower form in about 4% of cases. r²SCAN relaxed that start, and moved the light atom (C#1) by ±0.02 Å along three axes. The other force constants began as the perfect supercell's in r²SCAN, with guessed springs for new bonds. Those that a local mode needs were then calculated, by further moves along it, until at least 95% of it lay along calculated moves. That analysis is by our own code. To compare methods, the screened hybrid HSE06 and the GGAs PBEsol and RPBE were each set to relax the defect in that cell, and to move it there along the highest of those modes, up to three (only the highest of a degenerate set), allowing for a small change in their shape. All keep that one lattice. Each method's own would change its values. There is no dispersion term, spin–orbit coupling, temperature or zero-point expansion of the lattice.", "lab_check": "For modes of heavier atoms, r²SCAN passed a check against 45 measured lines in semiconductors, with none in an oxide. It found no mode for one. Its harmonic values of the rest were 2.0% off on average and 9% at worst, and its changes between defects in one host were 8% off, with the right sign in 269 of the 270 that were over 3%. HSE06 was about 2% off, and PBEsol and RPBE 3 to 4% too low. Over both H and heavier atoms, 45 isotope shifts were 4.6% off. Most of the measured lines were read in abstracts, reviews and tables, and no mode in a gap of the host's bands was among them.", "known_error": "In 95 defects in oxides, nitrides and other crystals with wide gaps, a cell of about twice this size changed local modes by 0.5% on average and 2.6% at most, but for one that relaxed otherwise. A 2×2×2 k-mesh changed those of about 120 defects by 0.2% on average and 3% at most. Harder PAW files at 950 eV changed 115 defects' modes by 0.5% on average and 7% at most. Moving every atom changed three defects' by at most 0.2%. A mode near a band's edge can count as local in one cell and not in another, and one can be missed if it's weakly localised, above all in a gap, or if it lies mostly on a displaced neighbour. Under 1,000 cm⁻¹ HSE06's values, which come from its forces, are now and then rough. ", "definitions": "A local mode here lies outside the perfect crystal's phonon bands (over 1% above their top, or in a gap and 2.5% clear of them), and has at least 30% of its kinetic energy on the light atoms and their neighbours. The defect's other atoms may have modes of their own, which are given apart, and only where they were calculated and lie over 2% above the bands. The point group is that of the atoms within about 3 Å of the defect, to 0.05 Å. Modes that it makes degenerate are given as one, at their mean, since the cell's shape and its k-points can split them, and can lower the point group too. Wavenumbers are harmonic unless they're called anharmonic, and are for each element's commonest isotope. Whether a mode shows in infrared absorption or Raman scattering isn't calculated. A light atom's force constants and own wavenumbers are with every other atom held, along its three principal axes, and aren't lines of a spectrum. Its quartiles are those of the wavenumbers among which its kinetic energy along that axis is shared once all atoms move. Inside the host's bands these are rough, since they rest mostly on the perfect crystal's force constants, and are no sharp lines. A small v is a vacancy.", "notes": ["In the search this charge was stable over less than 0.15 eV of Fermi levels in HSE06 and not stable in r²SCAN, so it may not occur in equilibrium."], "structure_in_r²SCAN": {"shape": "One Mg lies 0.49 Å from a 7-fold site of Hf, with 6 O at 1.97 to 2.47 Å and 1 C at 2.16 Å. One C lies between the sites, with 2 O at 1.42 to 1.44 Å, 1 Mg at 2.16 Å and 2 Hf at 2.40 to 2.67 Å. A 3-fold site of O is empty, 2.43 Å from the Mg and 1.12 Å from the C. Those two atoms are 2.16 Å apart.", "point_group": "C1", "atoms_Å": {"C#1": "0.000 0.000 0.000", "O#2": "-0.364 -1.371 0.007", "O#3": "0.410 0.185 -1.370", "Mg#4": "1.904 -0.994 0.198", "Hf#5": "-1.541 1.776 0.478", "Hf#6": "-1.095 -1.222 -2.102"}, "largest_force_left_eV/Å": 0.006}, "electrons_in_r²SCAN": {"net_spin_μB": 1, "moments_in_the_atoms'_spheres_μB": {"C#1": 0.4, "O#2": 0.1, "O#3": 0.08, "Hf#5": 0.07}, "least_gap_within_one_spin_at_the_k_point_eV": 2.54, "energies_of_other_net_spins_above_it_unrelaxed_eV": {"3 μB": 4.8}}, "top_of_the_host's_phonon_bands_in_r²SCAN": "820 cm⁻¹, from the force constants of a perfect cell of 144 sites. Those lack the long-range field of the longest longitudinal optical waves, which may lie higher, or in a gap. Without that field a gap among the optical bands can also close, and a mode in it then isn't listed.", "local_modes": [{"r²SCAN_wavenumber_cm⁻¹": 1008, "degeneracy": 1, "lies": "23% above the host's phonon bands", "shares_of_its_kinetic_energy": {"C#1": 0.63, "O#2": 0.23, "O#3": 0.13}, "moves_for_a_longest_of_1": {"C#1": "0.02 0.79 0.62", "O#2": "-0.15 -0.50 -0.05", "O#3": "0.07 -0.01 -0.38"}, "changes_of_bonds_with_those_moves": {"C#1–O#2": 1.29, "C#1–O#3": 0.86, "C#1–Mg#4": 0.31, "C#1–Hf#5": -0.7, "C#1–Hf#6": 0.86}, "isotopes_in_r²SCAN": [{"change": "¹³C in place of ¹²C at C#1", "wavenumber_cm⁻¹": 984, "shift_cm⁻¹": -24.3}], "by_method_cm⁻¹": {"r²SCAN": 1008, "HSE06": 1065, "PBEsol": 1000, "RPBE": 999}, "methods'_range_as_%_of_their_mean": 6.6}], "light_atoms_in_r²SCAN": [{"atom": "C#1", "neighbours_Å": {"O#2": 1.419, "O#3": 1.442, "Mg#4": 2.157, "Hf#5": 2.4, "Hf#6": 2.667}, "principal_axes": [{"axis": "0.02 0.77 0.64", "force_constant_eV/Å²": 32.0, "own_wavenumber_cm⁻¹": 852, "quartiles_cm⁻¹": [580, 1010, 1010]}, {"axis": "0.26 0.62 -0.74", "force_constant_eV/Å²": 16.8, "own_wavenumber_cm⁻¹": 618, "quartiles_cm⁻¹": [240, 700, 810]}, {"axis": "0.96 -0.18 0.19", "force_constant_eV/Å²": 14.2, "own_wavenumber_cm⁻¹": 567, "quartiles_cm⁻¹": [480, 600, 640]}]}], "bonds_by_method_Å": {"mean from C#1 to O#2 and O#3": {"r²SCAN": 1.43, "HSE06": 1.414, "PBEsol": 1.422, "RPBE": 1.435}}, "host_crystal": {"primitive_cell_Å": ["5.1136 0.0000 -0.0068", "0.0000 5.1816 0.0000", "-0.8647 0.0000 5.2237"], "supercell_matrices": {"96 sites": [[0, 0, -2], [2, 0, 1], [-1, -2, 0]]}}, "run_times": ["r²SCAN relaxation, force constants and local modes, in VASP, in the small cell (96 atoms): 4,406 s on 32 vCPUs (AMD EPYC).", "HSE06 relaxation and displacements, in VASP, in the small cell (96 atoms): 10,800 s on 32 vCPUs (AMD EPYC).", "PBEsol relaxation and displacements, in VASP, in the small cell (96 atoms): 914 s on 32 vCPUs (AMD EPYC).", "RPBE relaxation and displacements, in VASP, in the small cell (96 atoms): 1,058 s on 32 vCPUs (AMD EPYC).", "r²SCAN single point at another spin, in VASP, in the small cell (96 atoms): 376 s on 32 vCPUs (Intel Xeon)."]}